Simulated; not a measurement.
{"formula": "Mg3Au2In3", "space_group": "P-62m", "property": "orbital make-up of the electronic states", "method": {"name": "r²SCAN, with Löwdin's projections of the states", "program": "our DFT code", "known_error": "In our tests on 61 crystals, our DFT code and VASP agreed within 0.05 eV on a centre and 1 point on a share nine times in ten, but another choice of orbitals often changes a share by 10 to 60% of itself, and typically moves a centre by 0.1 eV, or by 0.3 for an early metal's d and 0.7 for a metal's p."}, "notes": ["Our DFT code projects the states on free atoms' orbitals, made orthogonal by Löwdin's method, and our own script averages over energy, so counts and shares are approximate.", "A shell's centre is the mean energy of the middle 80% of its filled states, over all its element's atoms, and its marks are the means around their 10% and 90% points. Its count includes its share of the bonds, so a formally empty shell has one too.", "Energies are from the Fermi level, and states are counted down to −12 eV, or −17 for In 5s and In 5p. A shell may have gaps between its marks, so its centre is a mean and needn't be a level. Weight in a distant band can pull a mark far out, and the centre too.", "Densities of states are of both spins, and are converged to about 5%, except beside narrow peaks and in dips. Those at the Fermi level are averaged over about 0.1 eV, so beside a steep edge they take in its tail.", "The rest of the states lies in shells that aren't named, such as most elements' outer s, or in no orbital, as between the atoms. Most metals' empty p shells aren't projected on, so their neighbours' counts and shares take in part of that weight.", "These states are calculated without spin–orbit coupling, which would split Au 5d and In 5p."], "values": {"filled_shells": {"Au 5d": {"electrons_per_atom": 9.7, "centre_eV": -5.23, "lower_mark_eV": -6.0, "upper_mark_eV": -4.1}, "In 5s": {"electrons_per_atom": 1.4, "centre_eV": -5.49, "lower_mark_eV": -8.6, "upper_mark_eV": -1.4}, "In 5p": {"electrons_per_atom": 2.6, "centre_eV": -3.24, "lower_mark_eV": -7.2, "upper_mark_eV": -0.5}}, "states_at_the_fermi_level_per_eV_per_atom": 0.32, "mean_states_per_eV_per_atom_in_ranges_from_the_fermi_level": {"−1.5 to 0 eV": 0.33, "−0.3 to 0 eV": 0.35, "0 to 0.3 eV": 0.33, "0 to 1.5 eV": 0.32}, "shares_at_the_fermi_level_percent": {"In 5p": 53, "In 5s": 12, "Au 5d": 4, "the rest": 32}, "states_at_the_fermi_level_per_eV_per_atom_of_its_element": {"Au 5d": 0.05, "In 5s": 0.1, "In 5p": 0.45}}, "structure": {"cell": {"a": 7.611, "c": 3.289}, "sites": [["Mg", "3f", 0.4085, 0, 0], ["Au", "2d", "1/3", "2/3", 0.5], ["In", "3g", 0.7604, 0, 0.5]], "relaxed_in": "r²SCAN", "starting_structure": "a guess, made by putting other elements into another crystal's structure, and relaxing or resizing it with learned potentials"}, "ground_state": {"method": "r²SCAN", "program": "our DFT code", "energy_above_hull_meV_per_atom": 22, "magnetic_order": "none"}, "notes_on_the_results": {"notes": ["Within 1.5 eV of the Fermi level the density of states, per eV and atom and averaged over about 0.1 eV, is highest (0.38) at −0.25 eV. Within 1.5 eV of the Fermi level it is lowest (0.28) at +0.40 eV."]}, "run_times": {"this_property": ["Our DFT code, r²SCAN single point with density of states (8 atoms, 396 k-points, 2,000-point k-mesh for the density of states): 53 s on 4 vCPUs (AMD EPYC)."]}}